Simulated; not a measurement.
{"formula": "Ba2VN3", "space_group": "Cmce", "property": "band gap", "method": {"name": "HSE06, without phonons or spin–orbit coupling, but for the values that name the coupling", "program": "dft", "known_error": "In our tests on 150 semiconductors to which it gave 1 to 4 eV, HSE06 missed the measured gap by 0.3 eV on average, and was up to about 1 eV too narrow in ionic ones."}, "caution": "The crystal's structure or ground state is in some doubt; see the notes after the results.", "structure": {"cell": {"a": 5.885, "b": 11.576, "c": 12.997}, "sites": [["Ba", "8f", 0, 0.0557, 0.1457], ["Ba", "8f", 0, 0.1411, 0.5775], ["V", "8f", 0, 0.245, 0.3321], ["N", "8e", 0.25, 0.277, 0.25], ["N", "8f", 0, 0.0961, 0.3658], ["N", "8f", 0, 0.1665, 0.9426]], "relaxed_in": "r²SCAN", "starting_structure": "a guess, made by putting other elements into a known structure and scaling its cell"}, "values": {"band_gap_eV": 2.4, "gap_type": "direct", "valence_top_at": "Γ", "conduction_bottom_at": "Γ", "least_direct_gap_eV": 2.4, "band_gap_with_spin_orbit_eV": 2.4}, "ground_state": {"method": "r²SCAN", "program": "dft", "energy_above_hull_meV_per_atom": 0, "band_gap_eV": 1.78, "magnetic_order": "none"}, "notes_on_the_results": {"notes": ["Spin–orbit coupling doesn't change the gap in r²SCAN on this structure, and so is taken not to change HSE06's.", "The remaining notes are on the crystal's structure and ground state.", "The crystal's relaxation began in space group C2/c with 24 atoms in the primitive cell, and ended within 0.03 Å of the higher symmetry of space group Cmce.", "Learned potentials relaxed some other structures of this formula and put them higher, and DFT didn't calculate them, so one may still be lower."]}, "run_times": {"this_property": ["HSE06 single point with band energies (24 atoms, 24 k-points, bands at 4 k-points): 28 s on 16 vCPUs (AMD EPYC).", "r²SCAN+SOC single point with band energies (24 atoms, 24 k-points, with a search for the band edges over many further k-points): 28 s on 16 vCPUs (AMD EPYC).", "Together these used 15 vCPU-minutes.", "Of these, the runs added for a study of the band edges with spin–orbit coupling (methods run: r²SCAN+SOC) used 7.5 vCPU-minutes.", "A calculation may also rest on runs that weren't added for it."]}}